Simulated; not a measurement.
{"formula": "Ta6RhPt5", "space_group": "Immm", "property": "orbital make-up of the electronic states", "method": {"name": "r²SCAN, with Löwdin's projections of the states", "program": "our DFT code", "known_error": "In our tests on 61 crystals, our DFT code and VASP agreed within 0.05 eV on a centre and 1 point on a share nine times in ten, but another choice of orbitals often changes a share by 10 to 60% of itself, and typically moves a centre by 0.1 eV, or by 0.3 for an early metal's d and 0.7 for a metal's p."}, "notes": ["Our DFT code projects the states on free atoms' orbitals, made orthogonal by Löwdin's method, and our own script averages over energy, so counts and shares are approximate.", "A shell's centre is the mean energy of the middle 80% of its filled states, over all its element's atoms, and its marks are the means around their 10% and 90% points. Its count includes its share of the bonds, so a formally empty shell has one too.", "Energies are from the Fermi level, and states are counted down to −12 eV, or −17 for Ta 5d. A shell may have gaps between its marks, so its centre is a mean and needn't be a level. Weight in a distant band can pull a mark far out, and the centre too.", "Densities of states are of both spins, and are converged to about 5%, except beside narrow peaks and in dips. Those at the Fermi level are averaged over about 0.1 eV, so beside a steep edge they take in its tail.", "The rest of the states lies in shells that aren't named, such as most elements' outer s, or in no orbital, as between the atoms. Most metals' empty p shells aren't projected on, so their neighbours' counts and shares take in part of that weight.", "These states are calculated without spin–orbit coupling, which would split Pt 5d and Ta 5d."], "structure": {"cell": {"a": 3.97, "b": 8.138, "c": 11.906}, "sites": [["Ta", "4g", 0, 0.2463, 0], ["Ta", "8l", 0, 0.2518, 0.334], ["Rh", "2b", 0, 0.5, 0.5], ["Pt", "2c", 0.5, 0.5, 0], ["Pt", "4i", 0, 0, 0.1672], ["Pt", "4j", 0.5, 0, 0.3342]], "relaxed_in": "r²SCAN", "starting_structure": "a guess, made by putting other elements into another crystal's structure, and relaxing or resizing it with learned potentials"}, "values": {"filled_shells": {"Ta 5d": {"electrons_per_atom": 4.0, "centre_eV": -2.74, "lower_mark_eV": -6.1, "upper_mark_eV": -0.5}, "Rh 4d": {"electrons_per_atom": 8.2, "centre_eV": -3.19, "lower_mark_eV": -5.4, "upper_mark_eV": -1.4}, "Pt 5d": {"electrons_per_atom": 8.8, "centre_eV": -4.41, "lower_mark_eV": -6.2, "upper_mark_eV": -2.2}}, "states_at_the_fermi_level_per_eV_per_atom": 0.53, "mean_states_per_eV_per_atom_in_ranges_from_the_fermi_level": {"−1.5 to 0 eV": 0.73, "−0.3 to 0 eV": 0.59, "0 to 0.3 eV": 0.5, "0 to 1.5 eV": 0.66}, "shares_at_the_fermi_level_percent": {"Ta 5d": 62, "Pt 5d": 21, "Rh 4d": 7, "the rest": 10}, "states_at_the_fermi_level_per_eV_per_atom_of_its_element": {"Ta 5d": 0.66, "Rh 4d": 0.43, "Pt 5d": 0.27}}, "ground_state": {"method": "r²SCAN", "program": "our DFT code", "energy_above_hull_meV_per_atom": 0, "magnetic_order": "none"}, "notes_on_the_results": {"notes": ["Within 1.5 eV of the Fermi level the density of states, per eV and atom and averaged over about 0.1 eV, is highest (1.02) at the lower end of that range. Within 1.5 eV of the Fermi level it is lowest (0.49) at +0.15 eV."]}, "run_times": {"this_property": ["Our DFT code, r²SCAN single point with density of states (12 atoms, 10×10×10 k-mesh, 18×18×18 k-mesh for the density of states): 1.7 min on 16 vCPUs (AMD EPYC)."]}}